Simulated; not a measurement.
{"material": "R-3 La₄Ti₃O₁₂(10-14) on Cmcm Ta₃N₅(110)", "family": "junctions of semiconductors and insulators", "design": {"substrate": "Ta3N5", "film": "La4Ti3O12", "fit": 1}, "method": "One abrupt interface between two stoichiometric slabs in vacuum, at 0 K, with the film strained to the substrate. Indices are on the axes of each space group's standard setting. Each crystal was relaxed beforehand in r²SCAN+rVV10 in VASP. The learned potential PET-MAD ranked its faces and endings, and with D3 chose the arrangement, and but for magnetic metals and some other magnets set the film's thinning and inner displacements and each slab's far face, which DFT holds as they are. r²SCAN+rVV10 in our DFT code (PAW, 480 eV, dipole correction) relaxed up to 6 Å on each side of the interface, and the same atoms of each slab alone, for up to three pairs of endings. The values are those of the pair with the highest work of separation less the cost of its two cuts, which is the potential's less what the bare slabs gain in DFT. Band edges are those of the unstrained bulk crystals in HSE06, plus any spin–orbit shift from r²SCAN in VASP, lined up by the atoms' potentials in each slab's middle, and followed to the interface along any field there.", "check_against_measurements": {"summary": "The valence offsets were compared with published measurements on 103 pairs, whatever face was measured, and the conduction offsets on 40, many of them derived from measured gaps. They were 0.91 and 0.93 eV off (root mean square). Half of the valence offsets were within 0.38 eV, but 19 missed by over 1 eV, and the worst by 3.9 eV. Sorted afterwards, those with a face that is said to be made neutral by a partly filled plane, or with a warning of a field, did no better than predicting no change, and those with a gap of over 6 eV were about 1.2 eV off. The work and the dipole are unchecked. About a fifth of the library was added after this comparison: most of its magnets, ordered alloys and semimetals, every crystal of over 24 atoms, and those with Pr, Nd or a noble gas.", "properties": {"valence offset": {"bar": "missed, with a mean error in a change of 0.92 eV, against a bar of 0.35 and 1.76 for predicting no change", "least_change_taken_as_resolved": "0.95 eV"}, "conduction offset": {"bar": "missed, with a mean error in a change of 0.70 eV, against a bar of 0.35 and 1.42 for predicting no change", "least_change_taken_as_resolved": "0.95 eV"}}}, "known_limit": "Our DFT code often warns that a k-mesh, which is shifted off Γ, lacks the crystal's symmetry. For 107 bulk crystals with that warning, the HSE06 gaps were within 0.1 eV of VASP's. Its effect on the slabs is untested.", "warnings": ["Nothing tests how far the two crystals would react in time, or whether this interface could be grown. Other faces, endings or oxygen contents can give very different values."], "caution": "Some of these results are doubtful; see the notes after them.", "substrate": {"formula": "Ta3N5", "space_group": "Cmcm", "lattice_lengths_A": [3.874, 10.24, 10.272], "face": "(110)", "cells_in_the_ending": 1, "outer_planes_before_relaxing": "N₃, Ta₃ at 0.6 Å, N₂ at 0.9 Å, N₂ at 1.3 Å", "on_the_relaxed_bare_face": "each element's outermost atom lies at a depth of 0.0 Å for N and 0.5 Å for Ta", "hse06_gap_eV": 2.24, "r2scan_rvv10_gap_without_spin_orbit_coupling_eV": 1.58, "spin_orbit_coupling_included": true, "bare_ionisation_energy_eV": 6.24, "bare_electron_affinity_eV": 4.01}, "film": {"formula": "La4Ti3O12", "space_group": "R-3", "lattice_lengths_A": [5.55, 5.55, 26.082], "face": "(10-14)", "cells_in_the_ending": 1, "outer_planes_before_relaxing": "O, LaO at 0.5 Å, TiO at 1.2 Å, LaO at 1.7 Å (the cut goes through a plane of La₂O₂, and leaves it partly filled, with LaO)", "on_the_relaxed_bare_face": "each element's outermost atom lies at a depth of 0.0 Å for O, 0.6 Å for La and 1.1 Å for Ti", "note": "The lattice lengths are the unstrained crystal's, and the bare levels the strained film's.", "hse06_gap_eV": 4.5, "r2scan_rvv10_gap_without_spin_orbit_coupling_eV": 3.38, "spin_orbit_coupling_included": true, "bare_ionisation_energy_eV": 6.92, "bare_electron_affinity_eV": 2.43}, "fit": "1 cell of La₄Ti₃O₁₂(10-14) on 1 of Ta₃N₅(110), with [1-210] along [1-10], in 56.2 Å² and 207 atoms; the film is strained by −1.4% and −4.9% in the plane and +2.4% along its normal", "values": {"valence_offset_eV": -2.24, "conduction_offset_eV": 0.02, "work_of_separation_J_per_m2": 1.68, "shortest_distance_across_A": 2.01, "interface_dipole_eV": -1.56, "alignment": "between types I and II, as the two conduction edges are nearly level"}, "standard_errors": {}, "definitions": {"valence_offset_eV": "The film's valence edge less the substrate's.", "conduction_offset_eV": "The film's conduction edge less the substrate's.", "work_of_separation_J_per_m2": "The energy to part the interface into two relaxed slabs, with the film still strained.", "shortest_distance_across_A": "The shortest distance between an atom of the substrate and one of the film.", "interface_dipole_eV": "How far joining raises the film's levels against the substrate's, from where a common vacuum level puts them."}, "search": ["the learned potential PET-MAD, with D3's dispersion, relaxed 32 placings of 2 pairs of endings, and has a work of separation of 1.80 J/m² for this one", "Ta₃N₅ ends, before relaxing and in one cell of its face, in N₃, Ta₃ at 0.6 Å, N₂ at 0.9 Å, N₂ at 1.3 Å", "La₄Ti₃O₁₂ ends, before relaxing and in one cell of its face, in O, LaO at 0.5 Å, TiO at 1.2 Å, LaO at 1.7 Å (the cut goes through a plane of La₂O₂, and leaves it partly filled, with LaO)"], "other_endings": ["in the same DFT with La₄Ti₃O₁₂ ending in LaO, O at 0.6 Å, TiO at 1.0 Å, LaO at 1.5 Å (the cut goes through a plane of La₂O₃, and leaves it partly filled, with LaO), which ranks 0.05 J/m² behind: valence offset −1.64 eV, conduction offset +0.62 eV, dipole −1.89 eV and work of separation 1.58 J/m², with a bare ionisation energy of 5.99 eV for La₄Ti₃O₁₂ and O–Ta nearest across (its joined cell's furthest atom, of La, moved 1.37 Å; less sure, for a field in a slab, a rearranged joined cell and the start of a reaction or of mixing)"], "bonding": "shortest distance across 2.01 Å (O–Ta, the film's atom first); contacts within 1.17 times their covalent radii and 0.7 Å of both atoms' shortest: O–Ta 5.3 per nm² at 2.01–2.07 Å, Ti–N 1.8 per nm² at 2.46 Å, La–N 7.1 per nm² at 2.48–2.76 Å", "structure": {"cell_A": [[5.474, 0.0, 0.0], [0.0, 10.272, 0.0], [0.0, 0.0, 60.48]], "symbols": "N N N Ta Ta Ta N N N N Ta Ta Ta N N N N N N Ta Ta Ta N N N N Ta Ta Ta N N N N N N Ta Ta Ta N N N N Ta Ta Ta N N N N N N Ta Ta Ta N N N N Ta Ta Ta N N N N N N Ta Ta Ta N N N N Ta Ta Ta N N N N N N Ta Ta Ta N N N N Ta Ta Ta N N N N N N Ta Ta Ta N N N N Ta Ta Ta N N N O O La Ti O O La O O Ti O O La O O Ti O La O O La O Ti O O La O O Ti O O La O O Ti O La O O La O Ti O O La O O Ti O O La O O Ti O La O O La O Ti O O La O O Ti O O La O O Ti O La O O La O Ti O O La O O Ti O O La O O Ti La O O", "substrate_atoms": 112, "positions_from_the_learned_potential_A": [[0.02, 9.51, 7.54], [0.02, 5.9, 7.54], [0.72, 2.57, 7.84], [0.86, 7.7, 8.08], [1.36, 4.5, 8.26], [1.37, 0.64, 8.26], [2.43, 9.01, 8.38], [2.42, 6.4, 8.38], [3.3, 1.21, 8.74], [3.3, 3.93, 8.74], [4.07, 5.76, 9.02], [4.07, 9.65, 9.02], [4.64, 2.57, 9.3], [5.16, 7.7, 9.57], [0.37, 0.75, 9.83], [0.37, 4.38, 9.83], [3.91, 9.51, 11.13], [3.91, 5.9, 11.14], [4.57, 2.57, 11.39], [4.96, 7.7, 11.59], [0.09, 4.53, 11.82], [0.09, 0.61, 11.82], [0.92, 9.05, 12.18], [0.92, 6.36, 12.18], [1.83, 1.22, 12.44], [1.83, 3.91, 12.44], [2.66, 5.75, 12.76], [2.66, 9.66, 12.76], [3.27, 2.57, 12.99], [3.65, 7.7, 13.13], [4.33, 0.76, 13.39], [4.33, 4.38, 13.39], [2.53, 9.52, 14.78], [2.53, 5.89, 14.78], [3.21, 2.57, 15.04], [3.6, 7.7, 15.18], [4.2, 4.52, 15.41], [4.2, 0.62, 15.41], [5.03, 9.05, 15.73], [5.03, 6.36, 15.73], [0.46, 1.22, 16.07], [0.46, 3.91, 16.07], [1.29, 5.75, 16.38], [1.29, 9.66, 16.38], [1.89, 2.57, 16.61], [2.28, 7.7, 16.75], [2.96, 0.76, 17.01], [2.96, 4.38, 17.01], [1.16, 9.52, 18.4], [1.16, 5.89, 18.4], [1.84, 2.57, 18.66], [2.23, 7.7, 18.81], [2.83, 4.52, 19.03], [2.83, 0.62, 19.03], [3.66, 9.05, 19.35], [3.66, 6.36, 19.35], [4.56, 1.22, 19.69], [4.56, 3.91, 19.69], [5.39, 5.75, 20.0], [5.39, 9.66, 20.0], [0.52, 2.57, 20.23], [0.91, 7.7, 20.38], [1.59, 0.76, 20.64], [1.59, 4.38, 20.64], [5.26, 9.52, 22.03], [5.26, 5.89, 22.03], [0.47, 2.57, 22.28], [0.86, 7.7, 22.43], [1.46, 4.52, 22.66], [1.46, 0.62, 22.66], [2.29, 9.05, 22.97], [2.29, 6.36, 22.97], [3.19, 1.22, 23.31], [3.19, 3.91, 23.31], [4.02, 5.75, 23.63], [4.02, 9.66, 23.63], [4.63, 2.57, 23.86], [5.01, 7.7, 24.0], [0.22, 0.76, 24.26], [0.22, 4.38, 24.26], [3.89, 9.52, 25.65], [3.89, 5.89, 25.65], [4.58, 2.57, 25.91], [4.96, 7.7, 26.05], [0.09, 4.52, 26.28], [0.09, 0.62, 26.28], [0.93, 9.05, 26.56], [0.91, 6.36, 26.6], [1.81, 1.23, 26.94], [1.81, 3.91, 26.93], [2.65, 5.77, 27.25], [2.65, 9.65, 27.22], [3.26, 2.56, 27.49], [3.63, 7.69, 27.59], [4.32, 0.79, 27.87], [4.32, 4.37, 27.9], [2.51, 9.48, 29.2], [2.47, 5.92, 29.27], [3.17, 2.53, 29.58], [3.66, 7.75, 29.7], [4.17, 4.43, 29.92], [4.24, 0.59, 29.92], [5.13, 9.08, 29.84], [4.94, 6.28, 30.38], [0.43, 1.18, 30.81], [0.46, 3.85, 30.63], [1.33, 5.62, 30.84], [1.4, 9.58, 30.82], [1.97, 2.46, 31.26], [2.53, 7.87, 31.38], [2.95, 0.61, 31.49], [2.92, 4.37, 31.53], [3.24, 5.29, 52.72], [1.02, 6.86, 52.94], [4.41, 7.31, 52.34], [1.57, 5.53, 51.82], [5.1, 1.48, 51.39], [1.29, 3.6, 51.53], [4.09, 3.85, 51.11], [5.32, 5.8, 50.86], [5.36, 8.61, 50.6], [1.11, 2.01, 50.46], [2.53, 5.7, 50.25], [2.81, 8.38, 50.39], [3.98, 0.21, 49.76], [1.56, 0.33, 49.72], [2.88, 2.54, 49.54], [1.27, 8.66, 49.46], [0.17, 2.47, 48.98], [4.01, 6.99, 48.71], [4.32, 4.63, 48.59], [0.93, 7.11, 48.46], [1.29, 4.78, 48.42], [5.31, 9.4, 48.0], [4.0, 3.03, 47.75], [2.61, 8.99, 47.7], [3.72, 1.09, 47.35], [1.28, 1.16, 47.14], [2.44, 3.32, 46.86], [2.8, 6.0, 46.76], [4.03, 9.63, 46.57], [5.25, 2.98, 46.39], [0.14, 5.66, 46.28], [1.3, 7.8, 45.96], [4.35, 7.9, 45.81], [0.04, 10.23, 45.49], [4.03, 5.98, 45.38], [2.8, 9.89, 45.07], [1.28, 4.26, 44.72], [1.64, 1.89, 44.66], [3.68, 4.37, 44.52], [4.03, 2.01, 44.45], [2.52, 6.66, 44.11], [1.29, 0.29, 43.79], [5.28, 6.31, 43.69], [0.97, 8.64, 43.38], [4.02, 8.74, 43.21], [5.18, 0.61, 42.9], [0.07, 3.29, 42.79], [1.29, 6.92, 42.61], [2.51, 0.27, 42.42], [2.88, 2.94, 42.32], [4.04, 5.09, 42.0], [1.61, 5.19, 41.85], [2.78, 7.52, 41.53], [1.29, 3.27, 41.42], [0.06, 7.17, 41.11], [4.02, 1.54, 40.76], [4.37, 9.45, 40.7], [0.94, 1.66, 40.55], [1.3, 9.57, 40.49], [5.26, 3.95, 40.15], [4.02, 7.85, 39.83], [2.54, 3.6, 39.73], [3.71, 5.93, 39.42], [1.28, 6.02, 39.25], [2.44, 8.17, 38.93], [2.8, 0.58, 38.83], [4.03, 4.2, 38.64], [5.24, 7.85, 38.46], [0.15, 0.27, 38.13], [1.28, 2.43, 38.08], [4.33, 2.47, 37.8], [5.45, 4.87, 37.58], [3.95, 0.54, 37.43], [2.75, 4.47, 37.23], [1.28, 9.03, 36.69], [1.62, 6.73, 36.72], [3.73, 9.23, 36.51], [4.02, 6.83, 36.5], [2.48, 1.28, 36.22], [1.28, 5.07, 35.83], [5.01, 1.11, 35.13], [0.91, 3.17, 35.74], [3.99, 3.29, 35.45], [5.14, 5.34, 34.97], [0.09, 7.99, 34.79], [1.32, 1.47, 34.73], [2.61, 5.07, 34.65], [2.97, 7.74, 34.25], [4.02, 9.81, 33.69], [1.68, 10.02, 34.2], [1.97, 2.39, 33.29], [1.3, 7.92, 33.45], [4.01, 6.09, 32.93], [0.98, 6.2, 32.73], [0.2, 8.89, 32.31]], "relaxed_positions_A": [[0.02, 9.51, 7.54], [0.02, 5.9, 7.54], [0.72, 2.57, 7.84], [0.86, 7.7, 8.08], [1.36, 4.5, 8.26], [1.37, 0.64, 8.26], [2.43, 9.01, 8.38], [2.42, 6.4, 8.38], [3.3, 1.21, 8.74], [3.3, 3.93, 8.74], [4.07, 5.76, 9.02], [4.07, 9.65, 9.02], [4.64, 2.57, 9.3], [5.16, 7.7, 9.57], [0.37, 0.75, 9.83], [0.37, 4.38, 9.83], [3.91, 9.51, 11.13], [3.91, 5.9, 11.14], [4.57, 2.57, 11.39], [4.96, 7.7, 11.59], [0.09, 4.53, 11.82], [0.09, 0.61, 11.82], [0.92, 9.05, 12.18], [0.92, 6.36, 12.18], [1.83, 1.22, 12.44], [1.83, 3.91, 12.44], [2.66, 5.75, 12.76], [2.66, 9.66, 12.76], [3.27, 2.57, 12.99], [3.65, 7.7, 13.13], [4.33, 0.76, 13.39], [4.33, 4.38, 13.39], [2.53, 9.52, 14.78], [2.53, 5.89, 14.78], [3.21, 2.57, 15.04], [3.6, 7.7, 15.18], [4.2, 4.52, 15.41], [4.2, 0.62, 15.41], [5.03, 9.05, 15.73], [5.03, 6.36, 15.73], [0.46, 1.22, 16.07], [0.46, 3.91, 16.07], [1.29, 5.75, 16.38], [1.29, 9.66, 16.38], [1.89, 2.57, 16.61], [2.28, 7.7, 16.75], [2.96, 0.76, 17.01], [2.96, 4.38, 17.01], [1.16, 9.52, 18.4], [1.16, 5.89, 18.4], [1.84, 2.57, 18.66], [2.23, 7.7, 18.81], [2.83, 4.52, 19.03], [2.83, 0.62, 19.03], [3.66, 9.05, 19.35], [3.66, 6.36, 19.35], [4.56, 1.22, 19.69], [4.56, 3.91, 19.69], [5.39, 5.75, 20.0], [5.39, 9.66, 20.0], [0.52, 2.57, 20.23], [0.91, 7.7, 20.38], [1.59, 0.76, 20.64], [1.59, 4.38, 20.64], [5.26, 9.52, 22.03], [5.26, 5.89, 22.03], [0.47, 2.57, 22.28], [0.86, 7.7, 22.43], [1.46, 4.52, 22.66], [1.46, 0.62, 22.66], [2.29, 9.05, 22.97], [2.29, 6.36, 22.97], [3.19, 1.22, 23.31], [3.19, 3.91, 23.31], [4.02, 5.75, 23.63], [4.02, 9.66, 23.63], [4.63, 2.57, 23.86], [5.01, 7.7, 24.0], [0.22, 0.76, 24.26], [0.22, 4.38, 24.26], [3.89, 9.52, 25.65], [3.89, 5.89, 25.65], [4.58, 2.57, 25.91], [4.96, 7.7, 26.05], [0.09, 4.52, 26.28], [0.09, 0.62, 26.28], [0.92, 9.05, 26.57], [0.92, 6.36, 26.61], [1.82, 1.23, 26.93], [1.82, 3.91, 26.94], [2.65, 5.76, 27.25], [2.65, 9.66, 27.21], [3.26, 2.56, 27.49], [3.63, 7.68, 27.59], [4.33, 0.79, 27.88], [4.32, 4.37, 27.91], [2.51, 9.49, 29.2], [2.5, 5.91, 29.29], [3.19, 2.54, 29.59], [3.69, 7.74, 29.68], [4.17, 4.44, 29.92], [4.28, 0.59, 29.91], [5.15, 9.08, 29.85], [4.97, 6.29, 30.41], [0.46, 1.19, 30.79], [0.47, 3.85, 30.61], [1.34, 5.6, 30.86], [1.45, 9.58, 30.82], [1.99, 2.45, 31.25], [2.56, 7.88, 31.37], [2.97, 0.61, 31.5], [2.93, 4.37, 31.54], [3.23, 5.3, 52.76], [1.0, 6.87, 52.98], [4.4, 7.32, 52.38], [1.56, 5.54, 51.86], [5.08, 1.49, 51.43], [1.28, 3.61, 51.57], [4.07, 3.87, 51.15], [5.31, 5.81, 50.9], [5.35, 8.62, 50.64], [1.1, 2.03, 50.5], [2.52, 5.72, 50.3], [2.8, 8.39, 50.43], [3.97, 0.22, 49.8], [1.54, 0.35, 49.77], [2.87, 2.55, 49.58], [1.26, 8.68, 49.5], [0.16, 2.48, 49.02], [3.99, 7.01, 48.76], [4.31, 4.64, 48.63], [0.92, 7.12, 48.5], [1.28, 4.79, 48.46], [5.3, 9.41, 48.04], [3.98, 3.04, 47.79], [2.6, 9.0, 47.75], [3.7, 1.1, 47.39], [1.26, 1.17, 47.19], [2.42, 3.34, 46.9], [2.79, 6.01, 46.8], [4.01, 9.64, 46.61], [5.23, 2.99, 46.43], [0.13, 5.67, 46.32], [1.29, 7.81, 46.01], [4.33, 7.91, 45.86], [0.02, 10.25, 45.53], [4.02, 5.99, 45.42], [2.78, 9.9, 45.11], [1.27, 4.27, 44.77], [1.62, 1.91, 44.71], [3.66, 4.39, 44.56], [4.02, 2.02, 44.49], [2.51, 6.67, 44.15], [1.27, 0.3, 43.83], [5.26, 6.32, 43.73], [0.96, 8.65, 43.42], [4.0, 8.75, 43.25], [5.16, 0.62, 42.94], [0.05, 3.3, 42.83], [1.27, 6.93, 42.65], [2.5, 0.28, 42.47], [2.86, 2.96, 42.36], [4.02, 5.1, 42.04], [1.59, 5.2, 41.89], [2.76, 7.53, 41.57], [1.28, 3.28, 41.46], [0.04, 7.19, 41.15], [4.01, 1.56, 40.8], [4.36, 9.47, 40.74], [0.93, 1.67, 40.59], [1.28, 9.58, 40.53], [5.25, 3.96, 40.19], [4.01, 7.86, 39.87], [2.53, 3.61, 39.77], [3.69, 5.94, 39.46], [1.26, 6.04, 39.29], [2.42, 8.18, 38.98], [2.79, 0.59, 38.87], [4.01, 4.22, 38.68], [5.23, 7.87, 38.51], [0.14, 0.28, 38.15], [1.27, 2.45, 38.11], [4.32, 2.48, 37.86], [5.44, 4.88, 37.62], [3.93, 0.55, 37.47], [2.73, 4.5, 37.28], [1.26, 9.06, 36.69], [1.6, 6.75, 36.74], [3.72, 9.26, 36.54], [4.0, 6.85, 36.53], [2.47, 1.3, 36.26], [1.27, 5.09, 35.86], [4.99, 1.15, 35.11], [0.91, 3.19, 35.75], [3.97, 3.31, 35.48], [5.14, 5.36, 34.99], [0.06, 8.0, 34.8], [1.31, 1.51, 34.74], [2.61, 5.09, 34.69], [2.95, 7.76, 34.27], [4.01, 9.83, 33.7], [1.66, 10.04, 34.25], [2.0, 2.38, 33.3], [1.28, 7.91, 33.47], [4.01, 6.12, 32.94], [0.99, 6.2, 32.75], [0.22, 8.92, 32.34]], "largest_force_eV_per_A": 0.029}, "notes_on_the_results": {"warnings": ["The slab of La₄Ti₃O₁₂ carries a field, by which its levels are put 0.17 eV lower at the interface than in its middle. The values are less sure for that.", "In the slab of La₄Ti₃O₁₂, the elements' potentials have shifted from the bulk's by amounts that differ by 0.29 eV, and their mean places its edges.", "La₄Ti₃O₁₂'s bare levels, and so the dipole, are those of its partly filled plane, and may be far from a real surface's. So may the line-up, where the crystals hardly bond."]}, "run_times": ["structure search with the learned potential PET-MAD and D3 (207 atoms): 938 s on 16 vCPUs (AMD EPYC).", "r²SCAN+rVV10 potentials and edges of a bulk crystal in our DFT code, 2 runs (16 to 19 atoms): 6 to 8 s each on 16 vCPUs (AMD EPYC).", "HSE06 band edges of a bulk crystal in our DFT code (16 atoms): 13 s on 16 vCPUs (AMD EPYC).", "HSE06 band edges of a bulk crystal in our DFT code (19 atoms): 15 s on 60 vCPUs (AMD EPYC).", "r²SCAN+rVV10 relaxation of a slab in our DFT code, 5 runs (95 to 207 atoms): 125 to 951 s each on 16 vCPUs (AMD EPYC).", "r²SCAN+rVV10 single point of a slab in our DFT code, 5 runs (95 to 207 atoms): 50 to 272 s each on 16 vCPUs (AMD EPYC)."]}